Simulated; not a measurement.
{"formula": "NaGd(NH2)4", "space_group": "C2/c", "property": "band gap", "method": {"name": "HSE06, without phonons or spin–orbit coupling", "program": "dft", "known_error": "In our tests on crystals other than halides to which it gave 4 to 6 eV, HSE06 missed 14 measured band gaps by 0.4 eV on average, nearly always too narrow, and 28 edges of absorption by as much, either way."}, "notes": ["HSE06's band edges were sought on its k-mesh, at points where the ground state's bands lie at or near their edges, and where its own levels pointed to a narrower gap. So a place that symmetry doesn't fix is usually taken from those bands, and is only rough.", "HSE06 with spin–orbit coupling isn't set up here for magnets.", "Coordinates of k are in the reciprocal axes of the conventional cell.", "The remaining notes are on the crystal's structure and ground state.", "r²SCAN can choose the wrong magnetic order, or give one to a crystal that really has none."], "structure": {"cell": {"a": 7.074, "b": 15.549, "c": 6.017, "beta": 123.45}, "sites": [["Na", "4e", 0, 0.0446, 0.25], ["Gd", "4e", 0, 0.816, 0.25], ["N", "8f", 0.2331, 0.0755, 0.7394], ["N", "8f", 0.2477, 0.3052, 0.7679], ["H", "8f", 0.1286, 0.3507, 0.6547], ["H", "8f", 0.1598, 0.4537, 0.0813], ["H", "8f", 0.1615, 0.4069, 0.3183], ["H", "8f", 0.1898, 0.2137, 0.3415]], "relaxed_in": "r²SCAN", "starting_structure": "a guess, made by putting other elements into another crystal's structure, and relaxing or resizing it with learned potentials"}, "values": {"band_gap_eV": 4.3, "gap_type": "indirect", "valence_top_at": "near k = (0.46, 0.99, −0.12)", "conduction_bottom_at": "Γ", "least_direct_gap_eV": 4.4, "least_direct_gap_at": "Γ", "band_gap_with_spin_orbit_eV": null}, "ground_state": {"method": "r²SCAN", "program": "dft", "energy_above_hull_meV_per_atom": 0, "band_gap_eV": 3.38, "magnetic_order": "antiferromagnetic"}, "run_times": {"this_property": ["HSE06 single point with band energies (28 atoms, 20 k-points, bands at 4 k-points, spin-polarised): 38 s on 16 vCPUs (AMD EPYC)."]}}